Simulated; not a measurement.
{"series": "Paramagnetic pairs with Fe on a site of Ga in β-Ga₂O₃, at the charge 0", "what_changes": "its partner (a small v is a vacancy)", "about": "These values are gathered from the members' own records, and the series may have further members that aren't given here. A pair of members is compared in the methods that have both. The methods disagree on it if two put it in opposite orders, each by more than any stated margin, and it's otherwise too close to tell if one is within that margin. Signs are counted likewise. A percentage is null where the mean size is within the margin. Agreement between methods doesn't show that they're right.", "quantities": [{"quantity": "the principal hyperfine coupling of ⁶⁹Ga, for the shell and along the axis where it's largest in HSE06, in MHz", "methods_and_checks": ["These are calculated by DFT in VASP, in HSE06, a dielectric-dependent PBE0, r²SCAN and PBEsol, all at HSE06's static structure, with no spin–orbit coupling. Even in the hybrids, a small isotropic part can be off by tens of per cent or more for that reason, as each record's tests on radicals show. Each cell has one k-point. For the same spin density a coupling goes as 1/S. Against measured couplings, HSE06's median error in size was 7% for nuclei other than transition-metal guests' own, which passed our check, and 39% for those, which missed it: d³ and d⁵ ions were too small, and the d⁷ and d⁸ ions of Co, Ni and Cu too large."], "members": [{"member": "Al_Ga, S = 5/2", "note": "on site 2 of Ga's 2 kinds (6 O at a mean 2.00 Å in the crystal) and site 2 of Ga's 2 kinds (6 O at a mean 2.00 Å in the crystal)", "HSE06": 6.46, "DD-PBE0": 6.32, "r²SCAN": 7.96, "PBEsol": 10.9}, {"member": "Be_Ga, S = 2", "note": "on site 1 of Ga's 2 kinds (4 O at a mean 1.84 Å in the crystal) and site 2 of Ga's 2 kinds (6 O at a mean 2.00 Å in the crystal); another state is close", "HSE06": 18.6, "DD-PBE0": 18.8, "r²SCAN": 20.8, "PBEsol": 25.4}, {"member": "Ca_Ga, S = 2", "note": "on site 2 of Ga's 2 kinds (6 O at a mean 2.00 Å in the crystal) and site 2 of Ga's 2 kinds (6 O at a mean 2.00 Å in the crystal)", "HSE06": 11.0, "DD-PBE0": 10.9, "r²SCAN": 11.3, "PBEsol": 11.8}, {"member": "F_O, S = 2", "note": "on site 1 of O's 3 kinds (3 Ga at a mean 1.91 Å in the crystal) and site 2 of Ga's 2 kinds (6 O at a mean 2.00 Å in the crystal). In PBEsol this coupling differs between the one k-point and a mesh by 14% of the larger.", "HSE06": 11.4, "DD-PBE0": 11.1, "r²SCAN": 14.7, "PBEsol": 14.0}, {"member": "Ge_Ga, S = 2", "note": "on site 1 of Ga's 2 kinds (4 O at a mean 1.84 Å in the crystal) and site 2 of Ga's 2 kinds (6 O at a mean 2.00 Å in the crystal). In PBEsol this coupling differs between the one k-point and a mesh by 22% of the larger.", "HSE06": 10.8, "DD-PBE0": 10.5, "r²SCAN": 13.4, "PBEsol": 12.2}, {"member": "H_i, S = 2", "note": "on site 2 of Ga's 2 kinds (6 O at a mean 2.00 Å in the crystal)", "HSE06": 10.9, "DD-PBE0": 10.6, "r²SCAN": 13.8, "PBEsol": 13.0}, {"member": "Hf_Ga, S = 2", "note": "on site 2 of Ga's 2 kinds (6 O at a mean 2.00 Å in the crystal) and site 2 of Ga's 2 kinds (6 O at a mean 2.00 Å in the crystal). In PBEsol this coupling differs between the one k-point and a mesh by 16% of the larger.", "HSE06": 11.6, "DD-PBE0": 11.3, "r²SCAN": 15.4, "PBEsol": 17.2}, {"member": "In_Ga, S = 5/2", "note": "on site 2 of Ga's 2 kinds (6 O at a mean 2.00 Å in the crystal) and site 2 of Ga's 2 kinds (6 O at a mean 2.00 Å in the crystal)", "HSE06": 8.95, "DD-PBE0": 8.78, "r²SCAN": 11.1, "PBEsol": 14.3}, {"member": "Li_Ga, S = 5/2", "note": "on site 1 of Ga's 2 kinds (4 O at a mean 1.84 Å in the crystal) and site 2 of Ga's 2 kinds (6 O at a mean 2.00 Å in the crystal)", "HSE06": -13.7, "DD-PBE0": -13.6, "r²SCAN": -14.3, "PBEsol": -14.6}, {"member": "Li_i, S = 2", "note": "on site 2 of Ga's 2 kinds (6 O at a mean 2.00 Å in the crystal). In PBEsol this coupling differs between the one k-point and a mesh by 12% of the larger.", "HSE06": 10.2, "DD-PBE0": 9.98, "r²SCAN": 13.0, "PBEsol": 13.6}, {"member": "Mg_Ga, S = 2", "note": "on site 2 of Ga's 2 kinds (6 O at a mean 2.00 Å in the crystal) and site 2 of Ga's 2 kinds (6 O at a mean 2.00 Å in the crystal)", "HSE06": 12.2, "DD-PBE0": 12.2, "r²SCAN": 12.2, "PBEsol": 12.6}, {"member": "S_O, S = 5/2", "note": "on site 1 of O's 3 kinds (3 Ga at a mean 1.91 Å in the crystal) and site 2 of Ga's 2 kinds (6 O at a mean 2.00 Å in the crystal)", "HSE06": 7.02, "DD-PBE0": 6.88, "r²SCAN": 9.05, "PBEsol": 12.6}, {"member": "Zn_Ga, S = 2", "note": "on site 1 of Ga's 2 kinds (4 O at a mean 1.84 Å in the crystal) and site 2 of Ga's 2 kinds (6 O at a mean 2.00 Å in the crystal)", "HSE06": 12.5, "DD-PBE0": 12.6, "r²SCAN": 13.3, "PBEsol": 15.4}, {"member": "Zr_Ga, S = 2", "note": "on site 2 of Ga's 2 kinds (6 O at a mean 2.00 Å in the crystal) and site 2 of Ga's 2 kinds (6 O at a mean 2.00 Å in the crystal); a small coupling of Zr is rough. In PBEsol this coupling differs between the one k-point and a mesh by 13% of the larger.", "HSE06": 11.7, "DD-PBE0": 11.4, "r²SCAN": 15.3, "PBEsol": 18.0}], "agreement": {"margin": 1.0, "all methods": {"on_each_member's_sign": {"agree": 14, "disagree": 0}, "on_each_pair's_order": {"agree": 45, "disagree": 10, "too_close_to_tell": 36}}, "DD-PBE0 against HSE06": {"on_each_member's_sign": {"agree": 14, "disagree": 0}, "on_each_pair's_order": {"agree": 66, "disagree": 0, "too_close_to_tell": 25}, "mean_difference": -0.134, "mean_absolute_difference_as_percent_of_the_mean_size": 1.7, "mean_absolute_difference_in_changes_between_members_as_percent_of_their_mean_size": 3.2}, "r²SCAN against HSE06": {"on_each_member's_sign": {"agree": 14, "disagree": 0}, "on_each_pair's_order": {"agree": 57, "disagree": 3, "too_close_to_tell": 31}, "mean_difference": 1.96, "mean_absolute_difference_as_percent_of_the_mean_size": 18.2, "mean_absolute_difference_in_changes_between_members_as_percent_of_their_mean_size": 26.2}, "PBEsol against HSE06": {"on_each_member's_sign": {"agree": 14, "disagree": 0}, "on_each_pair's_order": {"agree": 49, "disagree": 4, "too_close_to_tell": 38}, "mean_difference": 3.34, "mean_absolute_difference_as_percent_of_the_mean_size": 30.9, "mean_absolute_difference_in_changes_between_members_as_percent_of_their_mean_size": 46.3}}}, {"quantity": "the principal hyperfine coupling of ¹⁷O, for the shell and along the axis where it's largest in HSE06, in MHz", "methods_and_checks": ["These are calculated by DFT in VASP, in HSE06, a dielectric-dependent PBE0, r²SCAN and PBEsol, all at HSE06's static structure, with no spin–orbit coupling. Even in the hybrids, a small isotropic part can be off by tens of per cent or more for that reason, as each record's tests on radicals show. Each cell has one k-point. For the same spin density a coupling goes as 1/S. Against measured couplings, HSE06's median error in size was 7% for nuclei other than transition-metal guests' own, which passed our check, and 39% for those, which missed it: d³ and d⁵ ions were too small, and the d⁷ and d⁸ ions of Co, Ni and Cu too large."], "members": [{"member": "Al_Ga, S = 5/2", "note": "on site 2 of Ga's 2 kinds (6 O at a mean 2.00 Å in the crystal) and site 2 of Ga's 2 kinds (6 O at a mean 2.00 Å in the crystal)", "HSE06": -19.7, "DD-PBE0": -19.6, "r²SCAN": -21.8, "PBEsol": -19.8}, {"member": "Be_Ga, S = 2", "note": "on site 1 of Ga's 2 kinds (4 O at a mean 1.84 Å in the crystal) and site 2 of Ga's 2 kinds (6 O at a mean 2.00 Å in the crystal); another state is close", "HSE06": -27.9, "DD-PBE0": -28.4, "r²SCAN": -26.6, "PBEsol": -20.5}, {"member": "Ca_Ga, S = 2", "note": "on site 2 of Ga's 2 kinds (6 O at a mean 2.00 Å in the crystal) and site 2 of Ga's 2 kinds (6 O at a mean 2.00 Å in the crystal)", "HSE06": -30.1, "DD-PBE0": -30.2, "r²SCAN": -32.5, "PBEsol": -29.7}, {"member": "F_O, S = 2", "note": "on site 1 of O's 3 kinds (3 Ga at a mean 1.91 Å in the crystal) and site 2 of Ga's 2 kinds (6 O at a mean 2.00 Å in the crystal)", "HSE06": -15.1, "DD-PBE0": -15.1, "r²SCAN": -17.0, "PBEsol": -16.8}, {"member": "Ge_Ga, S = 2", "note": "on site 1 of Ga's 2 kinds (4 O at a mean 1.84 Å in the crystal) and site 2 of Ga's 2 kinds (6 O at a mean 2.00 Å in the crystal)", "HSE06": -15.6, "DD-PBE0": -15.5, "r²SCAN": -19.0, "PBEsol": -17.9}, {"member": "H_i, S = 2", "note": "on site 2 of Ga's 2 kinds (6 O at a mean 2.00 Å in the crystal)", "HSE06": -14.8, "DD-PBE0": -14.7, "r²SCAN": -16.5, "PBEsol": -16.0}, {"member": "Hf_Ga, S = 2", "note": "on site 2 of Ga's 2 kinds (6 O at a mean 2.00 Å in the crystal) and site 2 of Ga's 2 kinds (6 O at a mean 2.00 Å in the crystal)", "HSE06": -15.4, "DD-PBE0": -15.3, "r²SCAN": -18.8, "PBEsol": -17.4}, {"member": "In_Ga, S = 5/2", "note": "on site 2 of Ga's 2 kinds (6 O at a mean 2.00 Å in the crystal) and site 2 of Ga's 2 kinds (6 O at a mean 2.00 Å in the crystal)", "HSE06": -19.7, "DD-PBE0": -19.6, "r²SCAN": -21.8, "PBEsol": -20.1}, {"member": "Li_Ga, S = 5/2", "note": "on site 1 of Ga's 2 kinds (4 O at a mean 1.84 Å in the crystal) and site 2 of Ga's 2 kinds (6 O at a mean 2.00 Å in the crystal)", "HSE06": -63.7, "DD-PBE0": -64.3, "r²SCAN": -70.2, "PBEsol": -43.0}, {"member": "Li_i, S = 2", "note": "on site 2 of Ga's 2 kinds (6 O at a mean 2.00 Å in the crystal)", "HSE06": -15.4, "DD-PBE0": -15.3, "r²SCAN": -18.9, "PBEsol": -17.2}, {"member": "Mg_Ga, S = 2", "note": "on site 2 of Ga's 2 kinds (6 O at a mean 2.00 Å in the crystal) and site 2 of Ga's 2 kinds (6 O at a mean 2.00 Å in the crystal)", "HSE06": -30.2, "DD-PBE0": -30.3, "r²SCAN": -32.5, "PBEsol": -29.5}, {"member": "S_O, S = 5/2", "note": "on site 1 of O's 3 kinds (3 Ga at a mean 1.91 Å in the crystal) and site 2 of Ga's 2 kinds (6 O at a mean 2.00 Å in the crystal)", "HSE06": -20.5, "DD-PBE0": -20.5, "r²SCAN": -22.7, "PBEsol": -20.0}, {"member": "Zn_Ga, S = 2", "note": "on site 1 of Ga's 2 kinds (4 O at a mean 1.84 Å in the crystal) and site 2 of Ga's 2 kinds (6 O at a mean 2.00 Å in the crystal)", "HSE06": -24.2, "DD-PBE0": -24.3, "r²SCAN": -26.8, "PBEsol": -23.0}, {"member": "Zr_Ga, S = 2", "note": "on site 2 of Ga's 2 kinds (6 O at a mean 2.00 Å in the crystal) and site 2 of Ga's 2 kinds (6 O at a mean 2.00 Å in the crystal); a small coupling of Zr is rough", "HSE06": -15.5, "DD-PBE0": -15.5, "r²SCAN": -17.7, "PBEsol": -17.2}], "agreement": {"margin": 1.0, "all methods": {"on_each_member's_sign": {"agree": 14, "disagree": 0}, "on_each_pair's_order": {"agree": 68, "disagree": 1, "too_close_to_tell": 22}}, "DD-PBE0 against HSE06": {"on_each_member's_sign": {"agree": 14, "disagree": 0}, "on_each_pair's_order": {"agree": 72, "disagree": 0, "too_close_to_tell": 19}, "mean_difference": -0.0571, "mean_absolute_difference_as_percent_of_the_mean_size": 0.6, "mean_absolute_difference_in_changes_between_members_as_percent_of_their_mean_size": 1.9}, "r²SCAN against HSE06": {"on_each_member's_sign": {"agree": 14, "disagree": 0}, "on_each_pair's_order": {"agree": 71, "disagree": 0, "too_close_to_tell": 20}, "mean_difference": -2.5, "mean_absolute_difference_as_percent_of_the_mean_size": 11.5, "mean_absolute_difference_in_changes_between_members_as_percent_of_their_mean_size": 13.6}, "PBEsol against HSE06": {"on_each_member's_sign": {"agree": 14, "disagree": 0}, "on_each_pair's_order": {"agree": 68, "disagree": 1, "too_close_to_tell": 22}, "mean_difference": 1.41, "mean_absolute_difference_as_percent_of_the_mean_size": 12.8, "mean_absolute_difference_in_changes_between_members_as_percent_of_their_mean_size": 42.8}}}]}